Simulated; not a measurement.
{"formula": "Sc3Rh2In4", "space_group": "P-6", "property": "orbital make-up of the electronic states", "method": {"name": "r²SCAN, with Löwdin's projections of the states", "program": "our DFT code", "known_error": "In our tests on 61 crystals, our DFT code and VASP agreed within 0.05 eV on a centre and 1 point on a share nine times in ten, but another choice of orbitals often changes a share by 10 to 60% of itself, and typically moves a centre by 0.1 eV, or by 0.3 for an early metal's d and 0.7 for a metal's p."}, "notes": ["Our DFT code projects the states on free atoms' orbitals, made orthogonal by Löwdin's method, and our own script averages over energy, so counts and shares are approximate.", "A shell's centre is the mean energy of the middle 80% of its filled states, over all its element's atoms, and its marks are the means around their 10% and 90% points. Its count includes its share of the bonds, so a formally empty shell has one too.", "Energies are from the Fermi level, and states are counted down to −12 eV, or −17 for Sc 3d, In 5s and In 5p. A shell may have gaps between its marks, so its centre is a mean and needn't be a level. Weight in a distant band can pull a mark far out, and the centre too.", "Densities of states are of both spins, and are converged to about 5%, except beside narrow peaks and in dips. Those at the Fermi level are averaged over about 0.1 eV, so beside a steep edge they take in its tail.", "The rest of the states lies in shells that aren't named, such as most elements' outer s, or in no orbital, as between the atoms. Most metals' empty p shells aren't projected on, so their neighbours' counts and shares take in part of that weight.", "The d shell of Sc is wide enough to take in part of the neighbours' states, so its weight in the filled states and at the Fermi level can be too high.", "These states are calculated without spin–orbit coupling, which would split In 5p."], "structure": {"cell": {"a": 7.804, "c": 3.411}, "sites": [["Sc", "3j", 0.0409, 0.4089, 0], ["Rh", "1a", 0, 0, 0], ["Rh", "1d", "1/3", "2/3", 0.5], ["In", "1f", "2/3", "1/3", 0.5], ["In", "3k", 0.2718, 0.2685, 0.5]], "relaxed_in": "r²SCAN", "starting_structure": "a guess, made by putting other elements into another crystal's structure, and relaxing or resizing it with learned potentials"}, "values": {"filled_shells": {"Sc 3d": {"electrons_per_atom": 1.8, "centre_eV": -1.88, "lower_mark_eV": -4.8, "upper_mark_eV": -0.3}, "Rh 4d": {"electrons_per_atom": 8.4, "centre_eV": -2.44, "lower_mark_eV": -3.6, "upper_mark_eV": -1.2}, "In 5s": {"electrons_per_atom": 1.1, "centre_eV": -6.03, "lower_mark_eV": -8.3, "upper_mark_eV": -2.3}, "In 5p": {"electrons_per_atom": 2.3, "centre_eV": -2.78, "lower_mark_eV": -6.5, "upper_mark_eV": -0.5}}, "states_at_the_fermi_level_per_eV_per_atom": 0.45, "mean_states_per_eV_per_atom_in_ranges_from_the_fermi_level": {"−1.5 to 0 eV": 0.61, "−0.3 to 0 eV": 0.57, "0 to 0.3 eV": 0.39, "0 to 1.5 eV": 0.47}, "shares_at_the_fermi_level_percent": {"Sc 3d": 40, "In 5p": 32, "Rh 4d": 21, "In 5s": 2, "the rest": 5}, "states_at_the_fermi_level_per_eV_per_atom_of_its_element": {"Sc 3d": 0.54, "Rh 4d": 0.42, "In 5s": 0.022, "In 5p": 0.32}}, "ground_state": {"method": "r²SCAN", "program": "our DFT code", "energy_above_hull_meV_per_atom": 0, "magnetic_order": "none"}, "notes_on_the_results": {"notes": ["Within 1.5 eV of the Fermi level the density of states, per eV and atom and averaged over about 0.1 eV, is highest (0.94) at the upper end of that range. Within 1.5 eV of the Fermi level it is lowest (0.28) at +0.45 eV."]}, "run_times": {"this_property": ["Our DFT code, r²SCAN single point with density of states (9 atoms, 360 k-points, 1,900-point k-mesh for the density of states): 30 s on 16 vCPUs (AMD EPYC)."]}}